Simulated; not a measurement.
{"material": "Pm-3m YMg(100) on Fd-3m ZnGa₂O₄(100)", "family": "metals on semiconductors and insulators", "design": {"substrate": "ZnGa2O4", "film": "YMg", "fit": 1}, "method": "One abrupt interface between two stoichiometric slabs in vacuum, at 0 K, with the film strained to the substrate. Indices are on the axes of each space group's standard setting. Each crystal was relaxed beforehand in r²SCAN+rVV10 in VASP. The learned potential PET-MAD ranked its faces and endings, and with D3 chose the arrangement, and but for magnetic metals and some other magnets set the film's thinning and inner displacements and each slab's far face, which DFT holds as they are. r²SCAN+rVV10 in our DFT code (PAW, 480 eV, dipole correction) relaxed up to 6 Å on each side of the interface, and the same atoms of each slab alone, for up to three pairs of endings. The values are those of the pair with the highest work of separation less the cost of its two cuts, which is the potential's less what the bare slabs gain in DFT. That pair's bare substrate is then looked up in a table, made once beforehand, of the slabs that this library's calculations relaxed for the same cut of that face. The lowest in the same cell and on the same k-mesh is taken, unless one on another mesh, or in a smaller cell that tiles this one, is clearly lower. Any with more paired anions is passed over. The table's slab is run as it stands, in this cell and on this k-mesh, and here it's 0.52 J/m² lower than the search's own. So the work of separation, the substrate's bare levels and the dipole are that slab's. The bare film is the search's own, and may not be its lowest. The field that carries the joined cell's band edges to the interface is still fitted with the search's own slab. Band edges are those of the unstrained bulk crystals in HSE06, plus any spin–orbit shift, lined up by the atoms' potentials in each slab's middle, and followed to the interface along any field there. The spin–orbit shifts of ZnGa₂O₄ are from r²SCAN in VASP. For ZnGa₂O₄, VASP's first run ended with a residual of over 0.02 in its density, so the shifts are a second's, which left the kinetic energy's density unmixed.", "check_against_measurements": {"summary": "The barriers were compared with published measurements on 249 pairs, whatever face was measured and with a pair's two barriers related by its measured gap, and were 0.45 eV off for electrons and 0.53 for holes (root mean square), with the largest misses on wide gaps. Their differences between two substrates under one metal beat predicting none, though for electrons only narrowly without the gaps of over 5 eV, but those between two metals on one substrate didn't: they were 0.44 eV off against 0.38, though 70% of those measured at 0.2 eV or more had the right sign. The works were compared with those of 62 pairs, mostly from liquid drops on ceramics or glass and then raised by 28% (the median by which the solid metals' calculated surface energies exceed their liquids' measured surface tensions), and were 0.76 J/m² too high on average, most of all on nitrides, SiC and diamond, and their differences were worse than predicting none (1.04 against 0.54 J/m²). The dipole is unchecked. Where two metals' barriers were calculated to differ by 0.65 eV or more, the measured difference was typically a third of that, so a ranking of metals is the calculation's, and may not hold in real contacts. The 25 electron barriers that were calculated at 0.6 eV or less, with 1.5 eV or more for holes, were 0.5 eV too low on average. About a fifth of the library was added after this comparison: most of its magnets, ordered alloys and semimetals, every crystal of over 24 atoms, and those with Pr, Nd or a noble gas. Eleven electron barriers with those metals, seven of them Cr's, were then 0.77 eV off, or 0.43 without Cr on BN, which was 2.2 eV too low. Three more were stopped unfinished.", "properties": {"electron barrier": {"bar": "missed, with an error in a change of substrate of 0.63 eV, against a bar of 0.40 and 1.31 for predicting no change", "least_change_taken_as_resolved": "0.65 eV"}, "hole barrier": {"bar": "missed, with an error in a change of substrate of 0.80 eV, against a bar of 0.40 and 1.71 for predicting no change", "least_change_taken_as_resolved": "0.8 eV"}}, "failed": {"a barrier's change between two metals on one substrate": "an error of 0.44 eV, against a bar of 0.40 and 0.38 for predicting no change", "work of separation": "an error in a change of 1.04 J/m², against a bar of 0.45 and 0.54 for predicting no change"}}, "known_limit": "Against measurements of liquid metals on crystals with a gap, this method's works of separation did worse than predicting no change. They are those of ideal, clean faces, and can be many times the measured ones, above all on diamond, SiC and nitrides. Our DFT code often warns that a k-mesh, which is shifted off Γ, lacks the crystal's symmetry. For 107 bulk crystals with that warning, the HSE06 gaps were within 0.1 eV of VASP's. Its effect on the slabs is untested.", "warnings": ["Nothing tests how far the two crystals would react in time, or whether this interface could be grown. Other faces, endings or oxygen contents can give very different values."], "caution": "Some of these results are doubtful; see the notes after them.", "substrate": {"formula": "ZnGa2O4", "space_group": "Fd-3m", "lattice_lengths_A": [8.322, 8.322, 8.322], "face": "(100)", "cells_in_the_ending": 1, "outer_planes_before_relaxing": "GaO₂, Zn at 1.1 Å, Ga₂O₄ at 2.2 Å (the cut goes through a plane of Ga₂O₄, and leaves it partly filled, with GaO₂)", "on_the_relaxed_bare_face": "each element's outermost atom lies at a depth of 0.0 Å for O, 1.1 Å for Ga and 1.4 Å for Zn", "hse06_gap_eV": 4.41, "r2scan_rvv10_gap_without_spin_orbit_coupling_eV": 3.2, "spin_orbit_coupling_included": true, "bare_ionisation_energy_eV": 8.93, "bare_electron_affinity_eV": 4.51}, "film": {"formula": "YMg", "space_group": "Pm-3m", "lattice_lengths_A": [3.802, 3.802, 3.802], "face": "(100)", "cells_in_the_ending": 1, "outer_planes_before_relaxing": "Y, Mg at 1.9 Å", "on_the_relaxed_bare_face": "each element's outermost atom lies at a depth of 0.0 Å for Y and 1.8 Å for Mg", "note": "The lattice lengths are the unstrained crystal's, and the bare levels the strained film's.", "bare_work_function_eV": 3.02}, "fit": "5 cells of YMg(100) on 2 of ZnGa₂O₄(100), with [02-1] along [001], in 69.3 Å² and 166 atoms; the film is strained by −2.1% and −2.1% in the plane and +2.8% along its normal", "values": {"electron_barrier_eV": 0.31, "hole_barrier_eV": 4.1, "work_of_separation_J_per_m2": 3.49, "shortest_distance_across_A": 2.1, "interface_dipole_eV": -1.8}, "standard_errors": {"electron_barrier_eV": 0.2, "hole_barrier_eV": 0.2, "interface_dipole_eV": 0.2}, "definitions": {"electron_barrier_eV": "The substrate's conduction edge less the Fermi level.", "hole_barrier_eV": "The Fermi level less the substrate's valence edge.", "work_of_separation_J_per_m2": "The energy to part the interface into two relaxed slabs, with the film still strained.", "shortest_distance_across_A": "The shortest distance between an atom of the substrate and one of the film.", "interface_dipole_eV": "How far joining raises the film's levels against the substrate's, from where a common vacuum level puts them.", "standard_errors": "Rough allowances for tied endings, a field in a slab, charge in r²SCAN's bands or a semimetal's gap on the k-mesh. They aren't statistical, and leave out the method's own error."}, "search": ["the learned potential PET-MAD, with D3's dispersion, relaxed 48 placings of 4 pairs of endings, and has a work of separation of 4.15 J/m² for this one, against its own bare slabs", "ZnGa₂O₄ ends, before relaxing and in one cell of its face, in GaO₂, Zn at 1.1 Å, Ga₂O₄ at 2.2 Å (the cut goes through a plane of Ga₂O₄, and leaves it partly filled, with GaO₂)", "YMg ends, before relaxing and in one cell of its face, in Y, Mg at 1.9 Å"], "other_endings": ["with ZnGa₂O₄ ending in another arrangement of the same planes, the search's own cells rank 0.53 J/m² behind in the same DFT, and that pair was taken no further"], "bonding": "shortest distance across 2.10 Å (Y–O, the film's atom first); contacts within 1.17 times their covalent radii and 0.7 Å of both atoms' shortest: Y–O 14.4 per nm² at 2.10–2.48 Å, Mg–Ga 1.4 per nm² at 2.61 Å, Y–Ga 2.9 per nm² at 2.83–2.85 Å", "structure": {"cell_A": [[5.885, 5.885, 0.0], [-5.885, 5.885, 0.0], [0.0, 0.0, 48.0]], "symbols": "O Ga O Zn O O Ga Ga O O Zn O O Ga Ga O O Zn O O Ga Ga O O Zn O O Ga Ga O O Zn O O Ga Ga O O Zn O O Ga Ga O O Zn O O Ga Ga O O Zn O O Ga Ga O O Zn O Ga O O Ga O Zn O O Ga Ga O O Zn O O Ga Ga O O Zn O O Ga Ga O O Zn O O Ga Ga O O Zn O O Ga Ga O O Zn O O Ga Ga O O Zn O O Ga Ga O O Zn O O Ga Ga O O Zn O Ga O Mg Y Mg Y Mg Y Mg Y Mg Y Mg Y Mg Y Mg Y Mg Y Mg Y Mg Y Mg Y Mg Y Mg Y Mg Y Mg Y Mg Y Mg Y Mg Y Mg Y", "substrate_atoms": 126, "positions_from_the_learned_potential_A": [[1.33, 3.34, 6.88], [-0.07, 4.23, 7.35], [-1.48, 5.25, 7.26], [2.41, 2.98, 8.34], [-0.05, 1.24, 9.19], [0.04, 4.49, 9.28], [-1.54, 5.88, 9.06], [-4.55, 5.91, 9.51], [2.82, 4.59, 9.42], [-3.04, 7.22, 9.28], [-0.01, 2.82, 10.35], [-4.29, 5.92, 11.39], [-1.64, 5.89, 11.22], [-2.92, 7.36, 11.38], [2.95, 4.43, 11.38], [-1.61, 8.83, 11.46], [1.62, 2.93, 11.46], [5.8, 5.88, 12.42], [2.94, 4.28, 13.36], [-2.94, 7.49, 13.36], [1.47, 2.94, 13.45], [-1.47, 8.83, 13.45], [0.0, 1.61, 13.55], [-0.0, 4.28, 13.55], [-2.94, 5.88, 14.49], [-1.34, 8.83, 15.44], [1.34, 2.94, 15.44], [-0.0, 4.41, 15.53], [0.0, 1.47, 15.53], [-4.55, 5.88, 15.63], [-1.34, 5.88, 15.63], [-2.94, 8.83, 16.57], [-0.0, 1.34, 17.52], [-0.0, 4.55, 17.52], [-1.47, 5.88, 17.61], [-4.41, 5.88, 17.61], [2.94, 4.55, 17.71], [-2.94, 7.22, 17.71], [0.0, 2.94, 18.65], [-4.28, 5.88, 19.6], [-1.61, 5.88, 19.6], [-2.94, 7.36, 19.69], [2.94, 4.41, 19.69], [-1.61, 8.83, 19.79], [1.61, 2.94, 19.79], [-0.01, 11.71, 20.68], [2.95, 4.3, 21.72], [-2.94, 7.54, 21.66], [1.47, 2.98, 21.75], [-1.47, 8.88, 21.75], [0.02, 1.57, 21.82], [-0.01, 4.25, 21.92], [-2.99, 5.9, 22.56], [-1.34, 8.73, 23.78], [1.35, 2.86, 23.78], [0.03, 4.37, 23.97], [0.09, 1.37, 23.71], [-4.45, 5.87, 24.01], [-1.44, 5.79, 23.86], [-2.9, 8.86, 24.96], [-0.13, 4.44, 25.96], [1.79, 4.11, 26.86], [-2.19, 6.95, 26.16], [1.33, 9.23, 6.88], [-0.07, 10.11, 7.35], [4.41, 5.25, 7.26], [2.41, 8.87, 8.34], [-0.05, 7.13, 9.19], [0.04, 10.37, 9.28], [4.34, 5.88, 9.06], [1.34, 5.91, 9.51], [-3.06, 4.59, 9.42], [2.85, 7.22, 9.28], [-0.01, 8.7, 10.35], [1.6, 5.92, 11.39], [4.25, 5.89, 11.22], [2.97, 7.36, 11.38], [-2.93, 4.43, 11.38], [-1.61, 2.94, 11.46], [1.62, 8.81, 11.46], [-0.08, 5.88, 12.42], [-2.94, 4.28, 13.36], [2.94, 7.49, 13.36], [1.47, 8.83, 13.45], [-1.47, 2.94, 13.45], [-0.0, 7.49, 13.55], [-0.0, 10.16, 13.55], [2.94, 5.88, 14.49], [-1.34, 2.94, 15.44], [1.34, 8.83, 15.44], [-0.0, 10.3, 15.53], [0.0, 7.36, 15.53], [1.34, 5.88, 15.63], [4.55, 5.88, 15.63], [2.94, 8.83, 16.57], [0.0, 7.22, 17.52], [-0.0, 10.43, 17.52], [4.41, 5.88, 17.61], [1.47, 5.88, 17.61], [-2.94, 4.55, 17.71], [2.94, 7.22, 17.71], [0.0, 8.83, 18.65], [1.61, 5.88, 19.6], [4.28, 5.88, 19.6], [2.94, 7.36, 19.69], [-2.94, 4.41, 19.69], [-1.61, 2.94, 19.79], [1.61, 8.83, 19.79], [0.0, 5.82, 20.68], [-2.95, 4.22, 21.69], [2.95, 7.49, 21.71], [1.46, 8.8, 21.75], [-1.45, 2.92, 21.75], [-0.03, 7.48, 21.79], [0.02, 10.17, 21.96], [2.88, 5.9, 22.87], [-1.25, 2.83, 23.81], [1.29, 8.71, 23.8], [0.03, 10.23, 23.98], [-0.07, 7.22, 23.66], [1.23, 5.89, 24.0], [4.6, 5.91, 24.07], [-2.92, 2.99, 24.79], [-0.15, 10.18, 25.91], [-2.83, 5.41, 25.22], [3.09, 7.85, 26.58], [1.18, 3.86, 41.12], [-0.0, 6.21, 39.12], [1.18, 3.86, 37.16], [-0.0, 6.22, 35.23], [1.17, 3.86, 33.28], [-0.02, 6.3, 31.28], [1.29, 4.0, 29.46], [-0.3, 6.3, 27.14], [-1.18, 8.57, 41.12], [3.53, 5.04, 39.12], [-1.18, 8.57, 37.16], [3.53, 5.04, 35.23], [-1.18, 8.57, 33.28], [3.53, 5.05, 31.51], [-1.3, 8.77, 29.38], [4.1, 5.73, 26.25], [-0.0, 0.33, 41.12], [-1.18, 2.68, 39.12], [-0.0, 0.33, 37.16], [-1.18, 2.68, 35.23], [-0.0, 0.33, 33.28], [-1.17, 2.66, 31.29], [5.65, 6.07, 29.32], [-1.01, 2.98, 27.37], [-2.36, 5.04, 41.12], [-3.53, 7.39, 39.12], [-2.35, 5.04, 37.16], [-3.53, 7.39, 35.23], [-2.36, 5.04, 33.28], [-3.57, 7.38, 31.36], [-2.32, 5.03, 29.45], [-3.68, 7.26, 27.68], [2.35, 7.39, 41.12], [1.17, 9.74, 39.12], [2.35, 7.39, 37.16], [1.17, 9.75, 35.23], [2.35, 7.39, 33.28], [1.2, 9.69, 31.23], [2.47, 7.07, 29.15], [1.35, 9.56, 27.24]], "relaxed_positions_A": [[1.33, 3.34, 6.88], [-0.07, 4.23, 7.35], [-1.48, 5.25, 7.26], [2.41, 2.98, 8.34], [-0.05, 1.24, 9.19], [0.04, 4.49, 9.28], [-1.54, 5.88, 9.06], [-4.55, 5.91, 9.51], [2.82, 4.59, 9.42], [-3.04, 7.22, 9.28], [-0.01, 2.82, 10.35], [-4.29, 5.92, 11.39], [-1.64, 5.89, 11.22], [-2.92, 7.36, 11.38], [2.95, 4.43, 11.38], [-1.61, 8.83, 11.46], [1.62, 2.93, 11.46], [5.8, 5.88, 12.42], [2.94, 4.28, 13.36], [-2.94, 7.49, 13.36], [1.47, 2.94, 13.45], [-1.47, 8.83, 13.45], [0.0, 1.61, 13.55], [0.0, 4.28, 13.55], [-2.94, 5.88, 14.49], [-1.34, 8.83, 15.44], [1.34, 2.94, 15.44], [0.0, 4.41, 15.53], [0.0, 1.47, 15.53], [-4.55, 5.88, 15.63], [-1.34, 5.88, 15.63], [-2.94, 8.83, 16.57], [0.0, 1.34, 17.52], [0.0, 4.55, 17.52], [-1.47, 5.88, 17.61], [-4.41, 5.88, 17.61], [2.94, 4.55, 17.71], [-2.94, 7.22, 17.71], [0.0, 2.94, 18.65], [-4.28, 5.88, 19.6], [-1.61, 5.88, 19.6], [-2.94, 7.36, 19.69], [2.94, 4.41, 19.69], [-1.61, 8.83, 19.79], [1.61, 2.94, 19.79], [-0.0, 11.72, 20.73], [2.94, 4.3, 21.69], [-2.95, 7.51, 21.66], [1.47, 2.96, 21.77], [-1.49, 8.86, 21.78], [-0.0, 1.59, 21.79], [0.0, 4.26, 21.88], [-3.05, 5.89, 22.73], [-1.35, 8.75, 23.77], [1.35, 2.89, 23.76], [0.07, 4.39, 23.94], [0.04, 1.37, 23.7], [-4.62, 5.87, 23.89], [-1.4, 5.82, 23.82], [-2.89, 8.85, 25.01], [-0.4, 4.49, 25.87], [2.04, 4.01, 27.02], [-1.73, 6.97, 26.29], [1.33, 9.23, 6.88], [-0.07, 10.11, 7.35], [4.41, 5.25, 7.26], [2.41, 8.87, 8.34], [-0.05, 7.13, 9.19], [0.04, 10.37, 9.28], [4.34, 5.88, 9.06], [1.34, 5.91, 9.51], [-3.06, 4.59, 9.42], [2.85, 7.22, 9.28], [-0.01, 8.7, 10.35], [1.6, 5.92, 11.39], [4.25, 5.89, 11.22], [2.97, 7.36, 11.38], [-2.93, 4.43, 11.38], [-1.61, 2.94, 11.46], [1.62, 8.81, 11.46], [-0.08, 5.88, 12.42], [-2.94, 4.28, 13.36], [2.94, 7.49, 13.36], [1.47, 8.83, 13.45], [-1.47, 2.94, 13.45], [0.0, 7.49, 13.55], [0.0, 10.16, 13.55], [2.94, 5.88, 14.49], [-1.34, 2.94, 15.44], [1.34, 8.83, 15.44], [0.0, 10.3, 15.53], [0.0, 7.36, 15.53], [1.34, 5.88, 15.63], [4.55, 5.88, 15.63], [2.94, 8.83, 16.57], [0.0, 7.22, 17.52], [0.0, 10.43, 17.52], [4.41, 5.88, 17.61], [1.47, 5.88, 17.61], [-2.94, 4.55, 17.71], [2.94, 7.22, 17.71], [0.0, 8.83, 18.65], [1.61, 5.88, 19.6], [4.28, 5.88, 19.6], [2.94, 7.36, 19.69], [-2.94, 4.41, 19.69], [-1.61, 2.94, 19.79], [1.61, 8.83, 19.79], [-0.0, 5.84, 20.72], [-2.96, 4.25, 21.67], [2.93, 7.49, 21.69], [1.45, 8.82, 21.76], [-1.46, 2.94, 21.76], [-0.02, 7.49, 21.79], [-0.01, 10.15, 21.92], [2.87, 5.9, 22.88], [-1.27, 2.85, 23.74], [1.28, 8.72, 23.78], [0.03, 10.27, 23.99], [-0.08, 7.24, 23.68], [1.24, 5.91, 24.0], [4.5, 5.91, 24.06], [-2.93, 2.97, 24.74], [-0.12, 10.17, 25.9], [-2.26, 5.25, 25.53], [3.15, 7.9, 26.52], [1.26, 3.85, 41.2], [0.08, 6.2, 39.2], [1.26, 3.85, 37.24], [0.08, 6.2, 35.31], [1.26, 3.85, 33.35], [0.04, 6.29, 31.35], [1.36, 3.91, 29.54], [0.0, 6.17, 27.36], [-1.09, 8.55, 41.2], [3.62, 5.02, 39.2], [-1.09, 8.55, 37.24], [3.62, 5.03, 35.31], [-1.09, 8.56, 33.35], [3.62, 5.04, 31.58], [-1.22, 8.8, 29.38], [4.14, 5.76, 26.24], [0.09, 0.31, 41.2], [-1.09, 2.67, 39.2], [0.09, 0.32, 37.24], [-1.09, 2.67, 35.31], [0.08, 0.32, 33.35], [-1.06, 2.66, 31.43], [5.82, 6.1, 29.37], [-0.89, 2.93, 27.37], [-2.27, 5.02, 41.2], [-3.45, 7.38, 39.2], [-2.27, 5.02, 37.24], [-3.45, 7.38, 35.31], [-2.27, 5.03, 33.35], [-3.45, 7.33, 31.44], [-2.24, 4.94, 29.48], [-3.43, 7.15, 27.59], [2.44, 7.38, 41.2], [1.26, 9.73, 39.2], [2.44, 7.38, 37.24], [1.26, 9.73, 35.31], [2.44, 7.38, 33.35], [1.28, 9.7, 31.32], [2.6, 7.23, 29.39], [1.45, 9.59, 27.17]], "largest_force_eV_per_A": 0.046}, "notes_on_the_results": {"warnings": ["ZnGa₂O₄'s bare levels, and so the dipole, are those of its partly filled plane, and may be far from a real surface's. So may the line-up, where the crystals hardly bond.", "The Fermi level has reached r²SCAN's own conduction band, whose carriers hold it back, so the barriers are less sure. The edges are read just behind the relaxed atoms.", "The joined cell has rearranged, moving an atom of Ga in ZnGa₂O₄ by 2.3 Å and an atom of Y in YMg by 1.5 Å, and another search could end elsewhere.", "The crystals have begun to react or mix, and the values include that. These atoms have lost at least half of their shortest bonds to their own crystal, and are bonded to the other: 1 Ga of ZnGa₂O₄ (from O to Mg), 2 O of ZnGa₂O₄ (from Ga to Y) and 1 Y of YMg (from Mg to O).", "Alone, the slab of ZnGa₂O₄ has rearranged, moving an atom of O by 2.9 Å. Its bare levels are that slab's, and the work is measured against it.", "The method joins the film to the table's slab again only where under 0.5 J/m² of work is left, so this joined cell is the search's own, and may not be the lowest. A lower one would have a higher work, and could have another line-up and dipole.", "The comparison with measurements had each search's own bare slabs and joined cell, so it doesn't test a work that is found this way."]}, "run_times": ["structure search with the learned potential PET-MAD and D3 (166 atoms): 419 s on 16 vCPUs (Intel Xeon).", "r²SCAN+rVV10 potentials and edges of a bulk crystal in our DFT code (14 atoms): 4 s on 16 vCPUs (AMD EPYC).", "HSE06 band edges of a bulk crystal in our DFT code (14 atoms): 18 s on 16 vCPUs (Intel Xeon).", "r²SCAN+rVV10 relaxation of a slab in our DFT code, 6 runs (40 to 166 atoms): 54 to 1,187 s each on 16 vCPUs (AMD EPYC).", "r²SCAN+rVV10 single point of a slab in our DFT code, 5 runs (40 to 166 atoms): 23 to 402 s each on 16 vCPUs (AMD EPYC).", "r²SCAN+rVV10 single point of the table's slab in our DFT code (126 atoms): 208 s on 16 vCPUs (Intel Xeon).", "HSE06 band edges of ZnGa₂O₄, at listed points and over the zone, in our DFT code (14 atoms): 19 s on 16 vCPUs (AMD EPYC)."]}